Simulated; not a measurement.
{"formula": "Eu3TaO6", "space_group": "R-3", "property": "plasma frequency and Fermi velocity", "method": {"name": "r²SCAN", "program": "The DFT code and BoltzTraP2 26.3.1", "known_error": "In our tests on 28 metals, its plasma frequencies missed the measured ones by 13% in the median and were mostly too high, most of all in the magnets Fe and FeSn, at 1.7 and 2.6 times the measured."}, "notes": ["BoltzTraP2 interpolated the bands from 926 irreducible k-points. The sums over the Fermi surface are at 300 K, without spin–orbit coupling. The plasma frequency is Drude's, unscreened. All electrons are taken to have one mean free path λ, which isn't calculated. Correlations that make electrons heavier are left out.", "r²SCAN puts europium's filled 4f states too high, so the real crystal may be a semiconductor, with no Fermi surface.", "These are the figures of the magnetic order that is given, and can change much with that order.", "The remaining notes are on the crystal's structure and ground state.", "r²SCAN can make the volume of a compound of divalent Eu 5% too small.", "r²SCAN can choose the wrong magnetic order in a metal."], "caution": "The crystal's structure or ground state is in some doubt; see the notes after the results.", "values": {"plasma_frequency_eV": 0.34, "rms_fermi_velocity_1e5_m_per_s": 0.22, "resistivity_times_mean_free_path_1e-16_ohm_m2": 103, "lowest_plasma_frequency_eV": 0.27, "highest_plasma_frequency_eV": 0.37, "resistivity_times_mean_free_path_along_best_axis_1e-16_ohm_m2": 90.1, "resistivity_times_mean_free_path_along_worst_axis_1e-16_ohm_m2": 147, "spin_polarisation_of_current_percent": 100}, "structure": {"cell": {"a": 9.738, "c": 11.329}, "sites": [["Eu", "18f", 0.0401, 0.2686, 0.2066], ["Ta", "3a", 0, 0, 0], ["Ta", "3b", 0, 0, 0.5], ["O", "18f", 0.0261, 0.1765, 0.8944], ["O", "18f", 0.0281, 0.1874, 0.4053]], "relaxed_in": "r²SCAN", "starting_structure": "a guess, made by putting other elements into another crystal's structure, and relaxing or resizing it with learned potentials"}, "ground_state": {"method": "r²SCAN", "program": "dft", "energy_above_hull_meV_per_atom": 0, "magnetic_order": "ferromagnetic"}, "notes_on_the_results": {"notes": ["The plasma frequency is 0.37 eV in the ab plane and 0.27 along c, with a root mean square of 0.34.", "The resistivity times λ is 90.1 × 10⁻¹⁶ Ω m² in the ab plane and 147 along c, with a harmonic mean of 103.", "The mean plasma frequency is 0.34 eV for the majority spin and 0.00 eV for the minority spin, which add in squares. In these sums the two spins have 1.36 and 0.00 states per eV and atom. With one relaxation time, the current's spin polarisation is 100%, in favour of the majority spin.", "The remaining notes are on the crystal's structure and ground state.", "r²SCAN puts europium's filled 4f states too high, which often closes a gap, and then makes its magnetic order unreliable. In that functional the crystal's electrons nearly fill whole bands, so the real one may well be a semiconductor."]}, "run_times": {"this_property": ["r²SCAN single point with band energies, 9 runs (20 atoms, 432 k-points, spin-polarised): from 82 s (bands at 309 k-points) to 2.9 min (bands at 320 k-points) on 16 vCPUs (Intel Xeon), summing to 18 min.", "BoltzTraP2, band interpolation and Boltzmann transport, 4 runs (20 atoms, 24 bands): from 4 s (120 irreducible k-points) to 11 s (926 irreducible k-points) on 4 vCPUs (AMD EPYC), summing to 24 s.", "Together these used 4.7 vCPU-hours."]}}